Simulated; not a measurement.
{"property": "nucleation of a metal on a surface: a small cluster", "metal": "Ti", "atoms": 3, "substrate": "Si(111), with one H on each top Si atom", "series": ["Ti clusters on Si(111), with one H on each top Si atom, by the number of atoms", "Clusters of 3 atoms on Si(111), with one H on each top Si atom, by the metal", "Clusters of 3 Ti atoms, by the substrate"], "slab": "The slab was cut from the bulk crystal, with 3 bilayers and an H-capped back. The lowest bilayer and its H are held. Its cell has 72 atoms.", "method": "Plane-wave PAW DFT, with a dipole correction, a 2×2 k-mesh and 0.03 eV of Gaussian smearing, from which the energies are extrapolated to none. r²SCAN+rVV10 (cutoff 510 eV) chose the structures. PBEsol (510 eV) and rev-vdW-DF2 (510 eV) relaxed those again wherever they give a value, with no wider search. All are on r²SCAN+rVV10's lattice. In the DFT code each final energy had a search for lower electronic states with collinear spins, which doesn't try every magnetic order. There is no spin–orbit, zero-point or thermal term, and no vibrations were calculated. The free atom is in each method's lowest state, which needn't be the real atom's.", "search": "The learned potentials PET-MAD-S v1.6.0 and PET-OMat-S v1.0.0 (with D3) and a third one relaxed 594 random, grown and altered starts, some of them as deep as the lone adatom, and any that split or came within 4.3 Å of its periodic image was dropped. r²SCAN+rVV10 at 450 eV on a 1×1 k-mesh shifted off Γ began to relax 14 of their low structures, and went on with 5, of which 1 had the full settings. A potential also chose some of the relaxations' steps, but every structure here ends on DFT's own forces (at most 0.06 eV/Å, or 0.08 in the other relaxed methods). The lone adatom was relaxed from a structure that another search had found. In PBEsol and rev-vdW-DF2 the lone adatom is a lower one, at another site or spin than the one that is printed, from a separate search for its diffusion in the same cell. The clusters had no such search, so that is left out of the agreement on the binding's sign.", "definitions": "On the learned potentials most of this metal's clusters break bonds of this surface, so flat and heaped ones aren't compared. The energies are of the lowest structure that was met by relaxing clusters onto the surface, and include any reaction, so the binding against free atoms is only a lower bound. A positive binding is a gain.", "known_errors": "This method missed our own marks against measurements. In r²SCAN+rVV10, dimers' binding on metals had a median error of 47% (0.09 eV; always guessing the measured median gives 34%), too strong in 6 of 14, with the right sign in 10 of 11 changes over 0.1 eV. Lone atoms' binding, nearly all on metals, had a median error of 26% (0.53 eV; always guessing the measured median gives 15%), too strong in 21 of 26, with the right sign in 48 of 62 changes over 0.1 eV. Whether the flat cluster of six is the lower gave the observed wetting in 50 of 59 pairs, and wrongly said 'wets' in 9 and 'does not wet' in 0, while guessing that metals alone are wetted gets 50. No nitride, silica or passivated face was among these. A search of twice the effort from another seed, on 5 random pairs of this sort, ended over 0.1 eV lower for 3 of 10 structures and as much higher for 1 (by at most 0.6 eV, or 4% of that one's binding against free atoms).", "doubts": ["Some of these results are doubtful; see the notes after them."], "energies_eV": {"binding per atom, against lone adatoms": {"r²SCAN+rVV10": 1.06, "PBEsol": 0.92, "rev-vdW-DF2": 1.1}, "energy per atom over the bulk metal": {"r²SCAN+rVV10": 0.89, "PBEsol": 0.82, "rev-vdW-DF2": 0.91}, "binding per atom, against free atoms": {"r²SCAN+rVV10": 3.98, "PBEsol": 5.0, "rev-vdW-DF2": 4.47}}, "structures_in_r²SCAN+rVV10": {"surface_cell_ang": [[11.53, 0.0], [-5.77, 9.99]], "lowest": {"shape": "planar", "distances_between_neighbours_ang": [2.44, 2.44, 2.44], "each_atom's_nearest_in_the_slab_ang": ["H 1.88, H 1.88, Si 2.62, Si 2.62, Si 2.74", "H 1.88, H 1.88, Si 2.62, Si 2.62, Si 2.74", "H 1.88, H 1.88, Si 2.62, Si 2.62, Si 2.75"], "heights_over_the_clean_slab's_highest_atom_but_H_ang": [1.79, 1.79, 1.79], "slab_bonds_parted": {"H–Si": 3}, "largest_move_of_a_slab_atom_but_H_ang": 0.08, "bader_charge_e": 3.49, "atoms'_Hirshfeld_moments_muB": [0.6, 0.6, 0.6], "moment_of_the_cell_muB": 2.0, "highest_filled_and_lowest_empty_level_on_the_mesh_from_the_vacuum_eV": [-4.1, -3.89], "binding_within_the_cluster_lifted_off_and_frozen_eV": 3.68, "binding_of_that_frozen_cluster_to_the_slab_eV": 8.27, "distance_to_its_periodic_image_ang": 9.1, "atoms_from_its_middle_ang": ["Ti -1.22 -0.70 0.00", "Ti 0.00 1.41 0.00", "Ti 1.22 -0.70 0.00"], "nearest_slab_atoms_ang": ["H -1.26 0.73 1.22", "H 1.26 0.73 1.22", "H 0.00 -1.45 1.22", "Si -1.92 1.11 -1.76", "Si 0.00 -2.22 -1.76", "Si 1.92 1.11 -1.75", "Si -1.91 -1.11 -2.63", "Si 0.00 2.21 -2.63", "Si 1.92 -1.11 -2.63", "H -3.70 -2.14 -0.30", "H 0.00 4.28 -0.30", "H 3.71 -2.14 -0.30"]}}, "lone_adatom": {"binding_against_the_free_atom_eV": {"r²SCAN+rVV10": 2.92, "PBEsol": 4.08, "rev-vdW-DF2": 3.37}, "in_r²SCAN+rVV10": {"each_atom's_nearest_in_the_slab_ang": ["H 1.99, H 1.99, H 2.06, Si 2.44, Si 2.44, Si 2.51"], "heights_over_the_clean_slab's_highest_atom_but_H_ang": [1.01], "slab_bonds_parted": {"H–Si": 2}, "largest_move_of_a_slab_atom_but_H_ang": 0.2, "bader_charge_e": 1.19, "atoms'_Hirshfeld_moments_muB": [1.4], "moment_of_the_cell_muB": 2.0, "highest_filled_and_lowest_empty_level_on_the_mesh_from_the_vacuum_eV": [-4.2, -3.5]}}, "free_atom's_unpaired_electrons": {"r²SCAN+rVV10": 4.0, "PBEsol": 4.0, "rev-vdW-DF2": 3.5, "HSE06+D3(BJ)": 2.0}, "bulk_metal_cohesive_energy_eV": {"r²SCAN+rVV10": 4.88, "PBEsol": 5.82, "rev-vdW-DF2": 5.38}, "clean_slab_in_r²SCAN+rVV10": {"band_edges_from_the_vacuum_on_a_3x3_mesh_through_Gamma_eV": [-4.92, -3.63]}, "other_runs": "Those of the lone adatom, the clean slab and the other references are in this pair's record of two atoms, and each smaller cluster's in its own.", "notes_on_the_results": {"doubts": ["On the learned potentials, bonds of the slab parted under 100% of the clusters of four that were let down on it. Such structures are many, so a lower one may well have been missed, for the lone adatom too."]}, "run_times": ["relaxations with a learned potential, and not DFT, 2 runs (75 atoms): 10 to 26 s each on one shared H100.", "search for a cluster's structures on the learned potential PET-MAD-S v1.6.0 (75 atoms): 810 s on 8 vCPUs (AMD EPYC).", "search for a cluster's structures on the learned potential PET-OMat-S v1.0.0 (75 atoms): 660 s on 8 vCPUs (AMD EPYC).", "r²SCAN+rVV10 points of a first look at a cluster, in the DFT code, 4 runs (75 atoms): 54 to 110 s each on 8 vCPUs (AMD EPYC).", "r²SCAN+rVV10 points of a first look at a cluster (first steps chosen on PET-MAD-S v1.6.0, corrected to them), in the DFT code, 3 runs (75 atoms): 54 to 168 s each on 8 vCPUs (AMD EPYC, Intel Xeon).", "r²SCAN+rVV10 points of a first look at a cluster (first steps chosen on PET-OMat-S v1.0.0, corrected to them), in the DFT code (75 atoms): 187 s on 8 vCPUs (Intel Xeon).", "r²SCAN+rVV10 points that relax a cluster, in the DFT code (75 atoms): 102 s on 8 vCPUs (AMD EPYC).", "r²SCAN+rVV10 points that relax a cluster (first steps chosen on PET-MAD-S v1.6.0, corrected to them), in the DFT code, 3 runs (75 atoms): 61 to 177 s each on 8 vCPUs (AMD EPYC, Intel Xeon).", "r²SCAN+rVV10 points that relax a cluster, with the search for lower states, in the DFT code (75 atoms): 289 s on 16 vCPUs (AMD EPYC).", "search for a cluster's structures at the lone adatom's depth, on the learned potential PET-MAD-S v1.6.0, 2 runs (75 atoms): 107 to 117 s each on 16 vCPUs (AMD EPYC).", "search for a cluster's structures at the lone adatom's depth, on the learned potential PET-OMat-S v1.0.0, 2 runs (75 atoms): 85 to 90 s each on 16 vCPUs (AMD EPYC).", "r²SCAN+rVV10 points of a first look at a cluster (first steps chosen on PET-MAD-S v1.6.0, corrected to them), in the DFT code, 4 runs (75 atoms): 19 to 33 s each on one H100.", "r²SCAN+rVV10 points of a first look at a cluster (first steps chosen on PET-OMat-S v1.0.0, corrected to them), in the DFT code, 2 runs (75 atoms): 23 to 26 s each on one H100.", "r²SCAN+rVV10 points that relax a cluster (first steps chosen on PET-MAD-S v1.6.0, corrected to them), in the DFT code (75 atoms): 23 s on one H100.", "PBEsol points that relax a cluster, with the search for lower states, in the DFT code (75 atoms): 254 s on 16 vCPUs (Intel Xeon).", "rev-vdW-DF2 points that relax a cluster, with the search for lower states, in the DFT code (75 atoms): 315 s on 16 vCPUs (Intel Xeon).", "r²SCAN+rVV10 single points of a cluster lifted off its slab, with the search for lower states, in the DFT code (3 atoms): 273 s on 8 vCPUs (AMD EPYC)."]}